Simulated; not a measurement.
{"formula": "La6MgSn2S14", "space_group": "P3", "property": "effective masses", "method": {"name": "r²SCAN without spin–orbit coupling or phonons, as the bare bands' conductivity masses, averaged over each edge's carriers at 300 K", "program": "The DFT code and BoltzTraP2 26.3.1", "known_error": "In our tests against HSE06 with spin–orbit coupling, r²SCAN's mean masses were 8% off for the electrons of 12 semiconductors and 13% off for the holes of nine, which were mostly too light."}, "notes": ["A carrier's mass is the harmonic mean over directions.", "The distance to the next band is the least at one k-point, among the states within 0.1 eV of the edge.", "Spin–orbit coupling on its heavy atoms can change the masses markedly.", "Coordinates of k are in the reciprocal axes of the conventional cell.", "The remaining notes are on the crystal's structure and ground state.", "The gap in r²SCAN is typically 20 to 30% too narrow, by our tests."], "caution": "Some of these results are doubtful; see the notes after them.", "values": {"electron_mass_mₑ": 2.2, "electron_masses_by_direction_mₑ": {"in the ab plane": 6.2, "along c": 0.95}, "electron_density_of_states_mass_mₑ": 4.8, "effective_density_of_conduction_states_at_300_K_per_cm3": 2.6e+20, "conduction_bottom_at": "near k = (0, 0, 0.36)", "distance_to_the_next_conduction_band_eV": 0.08, "hole_mass_mₑ": 0.85, "hole_masses_by_direction_mₑ": {"in the ab plane": 1.8, "along c": 0.41}, "hole_density_of_states_mass_mₑ": 0.99, "effective_density_of_valence_states_at_300_K_per_cm3": 2.5e+19, "valence_top_at": "Γ", "distance_to_the_next_valence_band_eV": 0.05}, "structure": {"cell": {"a": 10.38, "c": 6.04}, "sites": [["La", "3d", 0.1323, 0.3577, 0], ["La", "3d", 0.356, 0.2226, 0.4949], ["Mg", "1a", 0, 0, 0.7741], ["Sn", "1b", "1/3", "2/3", 0.4249], ["Sn", "1c", "2/3", "1/3", 0.9164], ["S", "1b", "1/3", "2/3", 0.8137], ["S", "1c", "2/3", "1/3", 0.3061], ["S", "3d", 0.0928, 0.5782, 0.2589], ["S", "3d", 0.0944, 0.2452, 0.5405], ["S", "3d", 0.2456, 0.1537, 0.0111], ["S", "3d", 0.5164, 0.0923, 0.7523]], "relaxed_in": "r²SCAN", "starting_structure": "a guess, made by putting other elements into another crystal's structure, and relaxing or resizing it with learned potentials"}, "ground_state": {"method": "r²SCAN", "program": "dft", "energy_above_hull_meV_per_atom": 0, "magnetic_order": "none"}, "notes_on_the_results": {"notes": ["HSE06 puts the conduction bottom near k = (0.59, −0.29, 0.01), so the electrons' masses may differ from these."]}, "run_times": {"this_property": ["r²SCAN single point with band energies, 6 runs (23 atoms, 24 k-points): from 25 s (bands at 22 k-points) to 2.5 min (bands at 320 k-points) on 16 vCPUs (AMD EPYC), summing to 9.2 min.", "r²SCAN single point with band energies (23 atoms, 24 k-points, bands at 1 k-point): 47 s on 4 vCPUs (AMD EPYC).", "BoltzTraP2, band interpolation and Boltzmann transport (23 atoms, 8 bands, 524 irreducible k-points): 19 s on 4 vCPUs (Intel Xeon).", "Together these used 2.5 vCPU-hours."]}}